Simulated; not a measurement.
{"formula": "Au2B2SeS3", "space_group": "C2", "property": "surface energy and band edges", "of": {"face": "(2 0 1)", "termination": "half a plane of S, with B at 0.40 Å beneath it as cut"}, "method": {"name": "r²SCAN on a slab", "program": "dft"}, "notes": ["The cut leaves half of one plane on each side, and a face that ends in a whole plane can have very different values.", "The cut breaks 5.9 Au–S (2.47 to 2.81 Å), 3.9 B–Se (2.12 Å) and 2.0 B–S (1.99 Å) bonds per nm², besides 2.0 Au–Au (2.96 Å) contacts, for the two new faces together.", "The slab is bare and stoichiometric. A learned potential (PET-OMat) chose its cut and starting positions, from which r²SCAN relaxed it, with its middle held.", "The values leave out spin–orbit coupling.", "The remaining notes are on the crystal's structure and ground state.", "The gap in r²SCAN is typically 20 to 30% too narrow, by our tests.", "With spin–orbit coupling a gap in r²SCAN is usually too narrow, so it needn't be nearer the real one than the gap without."], "caution": "Some of these results are doubtful; see the notes after them.", "values": {"surface_energy_J_per_m2": null, "ionisation_energy_eV": null, "electron_affinity_eV": null}, "structure": {"cell": {"a": 10.581, "b": 5.369, "c": 5.576, "beta": 122.32}, "sites": [["Au", "4c", 0.1214, 0, 0.8038], ["B", "4c", 0.1324, 0.5211, 0.3888], ["Se", "2a", 0, 0.7155, 0], ["S", "2b", 0, 0.3689, 0.5], ["S", "4c", 0.2295, 0.2528, 0.3184]], "relaxed_in": "r²SCAN", "starting_structure": "a guess, made by putting other elements into a known structure and scaling its cell", "slab": {"atoms": 96, "thickness_A": 15.7, "surface_cell": {"a": 5.37, "b": 19.04, "gamma": 90.0}}}, "ground_state": {"method": "r²SCAN", "program": "dft", "energy_above_hull_meV_per_atom": 252, "magnetic_order": "none"}, "notes_on_the_results": {"notes": ["More than 3.5 Å below the face, neighbouring atoms move 0.8 Å against each other as the slab relaxes, so it may no longer be a piece of this crystal. So its figures are unreliable, and none is given as a value.", "The remaining notes are on the crystal's structure and ground state.", "The crystal's relaxation moved far from the starting structure.", "Started from a learned potential's guess instead, DFT relaxes the crystal into another form, with space group C2 and 16.65 Å³ per atom, which is 5 meV per atom lower, and which the energy above the hull doesn't count."], "on_the_method": {"known_error": "None applies, since it gives no value."}}, "run_times": {"this_property": ["The learned potential PET-OMat, first guess at the structure, which DFT may not use (8 atoms): 13 s on 4 vCPUs (AMD EPYC).", "The learned potential PET-OMat, screening and relaxations of candidate slabs, 5 runs (at most 128 atoms): from 91 s (1 face) to 4.8 min (14 faces) on 16 vCPUs, summing to 14 min.", "r²SCAN single point, 18 runs: from 27 s (16 atoms, 156 k-points) to 7.6 min (96 atoms, 30 k-points, cell with vacuum) on 16 vCPUs (Intel Xeon), summing to 40 min.", "r²SCAN single point, 7 runs: from 17 s (8 atoms, 112 k-points) to 49 s (24 atoms, 16 k-points, cell with vacuum) on 4 vCPUs (Intel Xeon), summing to 3.4 min.", "r²SCAN relaxation in a fixed cell, 5 runs (cell with vacuum): from 19 s (24 atoms, 9 k-points, 7 steps) to 6.2 min (96 atoms, 10 k-points, 12 steps) on 16 vCPUs (Intel Xeon), summing to 11 min.", "r²SCAN single point with band energies, 2 runs (cell with vacuum): 2.9 min (80 atoms, 8 k-points, bands at 22 k-points) and 5.0 min (96 atoms, 12 k-points, bands at 13 k-points) on 16 vCPUs (Intel Xeon).", "r²SCAN single point with band energies, 2 runs (8 atoms, bands at 1 k-point): 11 s (75 k-points) and 13 s (60 k-points) on 4 vCPUs (Intel Xeon).", "HSE06 single point with band energies (8 atoms, 75 k-points, bands at 4 k-points): 21 s on 16 vCPUs (Intel Xeon).", "Together these used 20 vCPU-hours.", "These runs were for 7 cuts of its faces together."]}}